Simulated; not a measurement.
{"formula": "Ga2AlSb3", "space_group": "I-4m2", "property": "Seebeck coefficient against doping and temperature", "of": {"carriers": "electrons"}, "method": {"name": "Boltzmann equation at a constant relaxation time, on r²SCAN's bands with spin–orbit coupling and without rVV10", "program": "The DFT code and BoltzTraP2 26.3.1", "known_error": "In our tests on 18 doped crystals with gaps under 1 eV in r²SCAN, it missed 76 measured coefficients by 24 μV/K in the median, and nine in ten by under 100. Our checks add no k-points between the lines that a note describes, so a value can occasionally be off by several times what they show, above all where many bands cross near an edge, as in a supercell."}, "notes": ["Each mass is that of one parabolic band with as many electrons and the same conductivity or Seebeck coefficient. Those are of the electrons alone, and count the undoped crystal's own among them.", "The values without an axis are for grains of all orientations side by side.", "While one sign of carrier conducts, the coefficient depends on how the relaxation time changes with energy, and not on its length. The second set of values has scattering in proportion to the density of states, which in doped crystals missed measurements by more, nearly always falling short, and sometimes had the wrong sign.", "Doping only moves the Fermi level in the static crystal's bands, which is crude at 10²¹ per cm³. Phonon drag and polarons are left out, and whether the crystal can be so doped or so heated isn't calculated.", "The remaining notes are on the crystal's structure and ground state.", "Without spin–orbit coupling, a narrow gap in r²SCAN+rVV10 of a compound of Sb, Te, Hg or Tl can be too wide as well as too narrow.", "With spin–orbit coupling a gap in r²SCAN+rVV10 is usually too narrow, so it needn't be nearer the real one than the gap without."], "caution": "Some of these results are doubtful; see the notes after them.", "structure": {"cell": {"a": 4.329, "c": 18.37}, "sites": [["Ga", "4e", 0, 0, 0.3328], ["Al", "2a", 0, 0, 0], ["Sb", "2c", 0, 0.5, 0.25], ["Sb", "4f", 0, 0.5, 0.584]], "relaxed_in": "r²SCAN+rVV10", "starting_structure": "a guess, made by putting other elements into another crystal's structure, and relaxing or resizing it with learned potentials"}, "values": {"net_doping_per_cm3": [1e+18, 1e+19, 1e+20, 1e+21], "seebeck_coefficient_microvolt_per_K": {"300 K": [-340, -229, -101, -31], "600 K": [-526, -338, -164, -61], "900 K": [-435, -399, -216, -91]}, "seebeck_coefficient_with_scattering_by_density_of_states_microvolt_per_K": {"300 K": [-133, null, -61, 1], "600 K": [-310, -133, -69, 6], "900 K": [-326, -226, -97, -6]}, "seebeck_coefficient_by_axis_microvolt_per_K": {"a": {"300 K": [-345, -232, -102, -31], "600 K": [-529, -340, -165, -62], "900 K": [-448, -401, -218, -92]}, "c": {"300 K": [null, -222, -100, -32], "600 K": [-521, -333, -161, -59], "900 K": [-401, -394, -213, -87]}}, "conductivity_over_relaxation_time_1e18_per_ohm_m_s": {"300 K": [0.24, 2.0, 16, 100], "600 K": [0.17, 1.7, 15, 100], "900 K": [0.22, 1.5, 14, 96]}, "conductivity_over_relaxation_time_by_axis_1e18_per_ohm_m_s": {"a": {"300 K": [0.26, 2.1, 18, 120], "600 K": [0.19, 1.8, 17, 110], "900 K": [0.24, 1.6, 15, 110]}, "c": {"300 K": [null, 1.6, 13, 80], "600 K": [0.14, 1.4, 12, 77], "900 K": [0.18, 1.2, 11, 73]}}, "undoped_seebeck_coefficient_microvolt_per_K": {"300 K": -627, "600 K": -304, "900 K": -215}, "undoped_seebeck_coefficient_with_scattering_by_density_of_states_microvolt_per_K": {"300 K": -1040, "600 K": -436, "900 K": -230}, "undoped_seebeck_coefficient_by_axis_microvolt_per_K": {"a": {"300 K": -661, "600 K": -336, "900 K": -242}, "c": {"300 K": null, "600 K": -225, "900 K": -148}}, "undoped_conductivity_over_relaxation_time_1e18_per_ohm_m_s": {"300 K": 3.6e-06, "600 K": 0.008, "900 K": 0.15}, "undoped_conductivity_over_relaxation_time_by_axis_1e18_per_ohm_m_s": {"a": {"300 K": 3.8e-06, "600 K": 0.0085, "900 K": 0.16}, "c": {"300 K": null, "600 K": 0.007, "900 K": 0.13}}, "undoped_carriers_of_each_sign_per_cm3": {"300 K": 10000000000000.0, "600 K": 3.2e+16, "900 K": 6.6e+17}, "fermi_level_above_the_conduction_band_bottom_eV": {"300 K": [0.01, 0.08, 0.17, 0.46], "600 K": [-0.12, 0.0, 0.15, 0.44], "900 K": [-0.25, -0.09, 0.11, 0.42]}, "conductivity_mass_in_electron_masses": {"300 K": [0.12, 0.14, 0.17, 0.27], "600 K": [0.16, 0.17, 0.19, 0.28], "900 K": [0.19, 0.19, 0.21, 0.29]}, "seebeck_mass_in_electron_masses": {"300 K": [0.3, 0.57, 0.79, 1.0], "600 K": [0.65, 0.69, 0.75, 1.0], "900 K": [0.75, 0.76, 0.79, 1.1]}, "highest_power_factor_over_relaxation_time_1e10_W_per_m_K2_s": {"300 K": 18, "600 K": 41, "900 K": 79}, "doping_at_that_power_factor_per_cm3": {"300 K": 6e+19, "600 K": 1e+20, "900 K": 1e+21}, "seebeck_coefficient_at_that_power_factor_microvolt_per_K": {"300 K": -133, "600 K": -151, "900 K": -91}, "with_a_coefficient_of_at_least_100_microvolt_per_K": {"highest_power_factor_over_relaxation_time_1e10_W_per_m_K2_s": {"900 K": 78}, "doping_at_that_power_factor_per_cm3": {"900 K": 7e+20}, "seebeck_coefficient_at_that_power_factor_microvolt_per_K": {"900 K": -101}}, "gap_of_these_bands_eV": 0.64}, "ground_state": {"method": "r²SCAN+rVV10", "program": "dft", "energy_above_hull_meV_per_atom": 3, "magnetic_order": "none"}, "notes_on_the_results": {"notes": ["The undoped crystal's own electrons and holes change the coefficient by 10 μV/K or more up to 10¹⁸ per cm³ at 900 K, and the second set's often at heavier doping and lower temperature too. Those values hang on the gap, and on giving electrons and holes the same relaxation time. r²SCAN usually makes a gap too narrow. HSE06 gives these bands a gap of 0.96 eV.", "The bands have a gap of 0.64 eV, against a gap of 0.85 eV without spin–orbit coupling.", "Within 0.3 eV of their bottom, the conduction bands have minima at Γ (one valley), at a point near k = (0.36, 0, 1) (4 valleys, with one spin, 0.07 eV higher), at a point near k = (0.35, 0, 0.99) (4 valleys, with one spin, 0.10 eV higher) and at the zone-boundary point k = (0.5, 0, 0.5) (4 valleys, with one spin, 0.13 eV higher). Here k is in the reciprocal axes of the conventional cell. Valleys with a barrier of under 15 meV between them count as one. Where the coupling parts the spins, a valley that is named for a point may lie beside it. Where two bands cross, the interpolation can make the crossing look like a valley.", "The sums count the calculated bands' states within 1.2 eV of the band edges, with BoltzTraP2's limit on the Fermi function's argument (fd._FD_XMAX) set to 60. For the second set, our script finds the mean squared velocity at each energy in bins of 0.005 meV, on up to eight randomly shifted k-meshes.", "BoltzTraP2 interpolated the bands from 869 k-points that symmetry leaves distinct, and misses further points near the edges by about 1 meV. The crystal's lattice planes lie up to 9.2 Å apart, so each k-point near a band edge was put on a line of 12 across the zone, at right angles to those planes. As a check, the sums were repeated with lines of half as many, and with a Fourier series that is smoother from one line to the next, each time with other random shifts. That changes the given tables of Seebeck coefficients and conductivities by 5% or less, with a coefficient's size taken as at least 86 μV/K and at most 500. Any that it changes by over 5%, or doesn't give, is null, as is an axis's coefficient wherever its conductivity is. So is any mass or power factor that rests on one, or itself changes by over 10%, or whose best doping isn't settled.", "The undoped values hang on the gap, and the coefficient above all on the assumption that electrons and holes have the same relaxation time. At 300 and 600 K they hold only for a perfect crystal, since a real one's defects can outnumber so few carriers.", "The highest power factor is sought among the dopings of 10¹⁷ to 10²¹ per cm³ that give the coefficient the carriers' own sign, and leave the Fermi level within 0.5 eV of the gap. At 900 K it is still rising at one of those limits. At 900 K its coefficient is under 100 μV/K in size, so the carriers' own conduction of heat would leave a poor thermoelectric."]}, "run_times": {"this_property": ["r²SCAN single point, 2 runs (6 atoms): 6 s (64 k-points) and 9 s (243 k-points) on 4 vCPUs (AMD EPYC).", "r²SCAN single point with band energies, 2 runs (6 atoms, 147 k-points): 8 s (bands at 12 k-points) and 14 s (bands at 92 k-points) on 4 vCPUs (AMD EPYC).", "r²SCAN+SOC single point with band energies, 4 runs (6 atoms, 100 k-points): from 14 s (bands at 30 k-points) to 24 s (bands at 105 k-points) on 16 vCPUs (AMD EPYC), summing to 80 s.", "r²SCAN+SOC single point with band energies, 3 runs (6 atoms, 100 k-points, bands at 196 k-points): 2.0 to 4.2 min each on 4 vCPUs (Intel Xeon), summing to 8.7 min.", "BoltzTraP2, band interpolation and Boltzmann transport, 3 runs (6 atoms, 12 bands): from 23 s (869 irreducible k-points) to 40 s (722 irreducible k-points) on 4 vCPUs (AMD EPYC), summing to 1.7 min.", "BoltzTraP2, band interpolation and search for valleys (6 atoms, 12 bands, 287 irreducible k-points): 9 s on 4 vCPUs (Intel Xeon).", "Together these used 66 vCPU-minutes."]}}